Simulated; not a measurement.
{"formula": "La2NiRh2Si3", "space_group": "Amm2", "property": "orbital make-up of the electronic states", "method": {"name": "r²SCAN, with Löwdin's projections of the states", "program": "our DFT code", "known_error": "In our tests on 61 crystals, our DFT code and VASP agreed within 0.05 eV on a centre and 1 point on a share nine times in ten, but another choice of orbitals often changes a share by 10 to 60% of itself, and typically moves a centre by 0.1 eV, or by 0.3 for an early metal's d and 0.7 for a metal's p."}, "notes": ["Our DFT code projects the states on free atoms' orbitals, made orthogonal by Löwdin's method, and our own script averages over energy, so counts and shares are approximate.", "A shell's centre is the mean energy of the middle 80% of its filled states, over all its element's atoms, and its marks are the means around their 10% and 90% points. Its count includes its share of the bonds, so a formally empty shell has one too.", "Energies are from the Fermi level, and states are counted down to −12 eV, or −17 for La 5d and Si 3p. A shell may have gaps between its marks, so its centre is a mean and needn't be a level. Weight in a distant band can pull a mark far out, and the centre too.", "Densities of states are of both spins, and are converged to about 5%, except beside narrow peaks and in dips. Those at the Fermi level are averaged over about 0.1 eV, so beside a steep edge they take in its tail.", "The rest of the states lies in shells that aren't named, such as most elements' outer s, or in no orbital, as between the atoms. Most metals' empty p shells aren't projected on, so their neighbours' counts and shares take in part of that weight.", "The d shell of La is wide enough to take in part of the neighbours' states, so its weight in the filled states and at the Fermi level can be too high.", "The f shell of La is empty in the free atom, so its count is mixed in from other states, and its weight in the filled states and at the Fermi level depends much on the projection."], "structure": {"cell": {"a": 4.111, "b": 4.188, "c": 17.162}, "sites": [["La", "2a", 0, 0, 0], ["La", "2b", 0.5, 0, 0.2008], ["Ni", "2a", 0, 0, 0.6376], ["Rh", "2a", 0, 0, 0.3497], ["Rh", "2b", 0.5, 0, 0.8509], ["Si", "2a", 0, 0, 0.7758], ["Si", "2b", 0.5, 0, 0.4217], ["Si", "2b", 0.5, 0, 0.5678]], "relaxed_in": "r²SCAN", "starting_structure": "a guess, made by putting other elements into another crystal's structure, and relaxing or resizing it with learned potentials"}, "values": {"filled_shells": {"La 5d": {"electrons_per_atom": 2.2, "centre_eV": -2.68, "lower_mark_eV": -7.5, "upper_mark_eV": -0.4}, "La 4f": {"electrons_per_atom": 0.2, "centre_eV": -1.89, "lower_mark_eV": -5.0, "upper_mark_eV": -0.3}, "Ni 3d": {"electrons_per_atom": 8.9, "centre_eV": -1.87, "lower_mark_eV": -2.8, "upper_mark_eV": -0.9}, "Rh 4d": {"electrons_per_atom": 8.3, "centre_eV": -3.24, "lower_mark_eV": -5.3, "upper_mark_eV": -1.6}, "Si 3p": {"electrons_per_atom": 2.9, "centre_eV": -3.21, "lower_mark_eV": -6.4, "upper_mark_eV": -0.7}}, "states_at_the_fermi_level_per_eV_per_atom": 0.45, "mean_states_per_eV_per_atom_in_ranges_from_the_fermi_level": {"−1.5 to 0 eV": 0.61, "−0.3 to 0 eV": 0.43, "0 to 0.3 eV": 0.44, "0 to 1.5 eV": 0.57}, "shares_at_the_fermi_level_percent": {"La 5d": 32, "Si 3p": 24, "Rh 4d": 17, "Ni 3d": 12, "La 4f": 4, "the rest": 11}, "states_at_the_fermi_level_per_eV_per_atom_of_its_element": {"La 5d": 0.58, "La 4f": 0.075, "Ni 3d": 0.42, "Rh 4d": 0.3, "Si 3p": 0.3}}, "ground_state": {"method": "r²SCAN", "program": "our DFT code", "energy_above_hull_meV_per_atom": 3, "magnetic_order": "none"}, "notes_on_the_results": {"notes": ["Within 1.5 eV of the Fermi level the density of states, per eV and atom and averaged over about 0.1 eV, is highest (0.92) at −0.60 eV. It stays above half of that from −1.03 to −0.28 eV. Within 1.5 eV of the Fermi level it is lowest (0.39) at the upper end of that range."]}, "run_times": {"this_property": ["Our DFT code, r²SCAN single point with density of states (8 atoms, 9×9×9 k-mesh, 16×16×16 k-mesh for the density of states): 69 s on 16 vCPUs (AMD EPYC)."]}}